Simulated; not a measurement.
{"material": "P3₁21 Te(10-10) on R-3m RbErS₂(10-14)", "family": "junctions of semiconductors and insulators", "design": {"substrate": "RbErS2", "film": "Te", "fit": 1}, "method": "One abrupt interface between two stoichiometric slabs in vacuum, at 0 K, with the film strained to the substrate. Indices are on the axes of each space group's standard setting. Each crystal was relaxed beforehand in r²SCAN+rVV10 in VASP. The learned potential PET-MAD ranked its faces and endings, and with D3 chose the arrangement, and but for magnetic metals and some other magnets set the film's thinning and inner displacements and each slab's far face, which DFT holds as they are. r²SCAN+rVV10 in our DFT code (PAW, 480 eV, dipole correction) relaxed up to 6 Å on each side of the interface, and the same atoms of each slab alone, for up to three pairs of endings. The values are those of the pair with the highest work of separation less the cost of its two cuts, which is the potential's less what the bare slabs gain in DFT. Band edges are those of the unstrained bulk crystals in HSE06, plus any spin–orbit shift from r²SCAN in VASP, lined up by the atoms' potentials in each slab's middle, and followed to the interface along any field there.", "check_against_measurements": {"summary": "The valence offsets were compared with published measurements on 103 pairs, whatever face was measured, and the conduction offsets on 40, many of them derived from measured gaps. They were 0.91 and 0.93 eV off (root mean square). Half of the valence offsets were within 0.38 eV, but 19 missed by over 1 eV, and the worst by 3.9 eV. Sorted afterwards, those with a face that is said to be made neutral by a partly filled plane, or with a warning of a field, did no better than predicting no change, and those with a gap of over 6 eV were about 1.2 eV off. The work and the dipole are unchecked. About a fifth of the library was added after this comparison: most of its magnets, ordered alloys and semimetals, every crystal of over 24 atoms, and those with Pr, Nd or a noble gas.", "properties": {"valence offset": {"bar": "missed, with a mean error in a change of 0.92 eV, against a bar of 0.35 and 1.76 for predicting no change", "least_change_taken_as_resolved": "0.95 eV"}, "conduction offset": {"bar": "missed, with a mean error in a change of 0.70 eV, against a bar of 0.35 and 1.42 for predicting no change", "least_change_taken_as_resolved": "0.95 eV"}}}, "known_limit": "Where our DFT code holds a lanthanide's 4f shell in the core, it uses pslibrary's PAW files with an added f projector. That projector was set by agreement with VASP, so a repeat in VASP isn't wholly independent.", "warnings": ["The 4f electrons of Er are held in the core, as for a trivalent atom, by pslibrary's PAW files with an added f projector that was set by agreement with VASP.", "Nothing tests how far the two crystals would react in time, or whether this interface could be grown. Other faces, endings or oxygen contents can give very different values."], "substrate": {"formula": "RbErS2", "space_group": "R-3m", "lattice_lengths_A": [3.999, 3.999, 22.825], "face": "(10-14)", "cells_in_the_ending": 1, "outer_planes_before_relaxing": "RbErS, S at 0.5 Å, RbErS at 3.1 Å", "on_the_relaxed_bare_face": "each element's outermost atom lies at a depth of 0.0 Å for Rb, 0.1 Å for S and 0.5 Å for Er", "hse06_gap_eV": 3.16, "r2scan_rvv10_gap_without_spin_orbit_coupling_eV": 2.63, "spin_orbit_coupling_included": true, "bare_ionisation_energy_eV": 5.13, "bare_electron_affinity_eV": 1.96}, "film": {"formula": "Te", "space_group": "P3_121", "lattice_lengths_A": [4.467, 4.467, 5.95], "face": "(10-10)", "cells_in_the_ending": 1, "outer_planes_before_relaxing": "Te, Te at 1.0 Å, Te at 2.1 Å", "note": "The lattice lengths are the unstrained crystal's, and the bare levels the strained film's.", "hse06_gap_eV": 0.41, "r2scan_rvv10_gap_without_spin_orbit_coupling_eV": 0.34, "spin_orbit_coupling_included": true, "bare_ionisation_energy_eV": 4.71, "bare_electron_affinity_eV": 4.3}, "fit": "4 cells of Te(10-10) on 3 of RbErS₂(10-14), with [1-210] along [20-2-1], in 106.8 Å² and 156 atoms; the film is strained by +0.8% and −0.4% in the plane and −0.4% along its normal", "values": {"valence_offset_eV": 1.14, "conduction_offset_eV": -1.61, "work_of_separation_J_per_m2": 0.35, "shortest_distance_across_A": 2.84, "interface_dipole_eV": 0.72, "alignment": "straddling (type I), with the lower conduction edge in Te and the higher valence edge in Te"}, "standard_errors": {}, "definitions": {"valence_offset_eV": "The film's valence edge less the substrate's.", "conduction_offset_eV": "The film's conduction edge less the substrate's.", "work_of_separation_J_per_m2": "The energy to part the interface into two relaxed slabs, with the film still strained.", "shortest_distance_across_A": "The shortest distance between an atom of the substrate and one of the film.", "interface_dipole_eV": "How far joining raises the film's levels against the substrate's, from where a common vacuum level puts them."}, "search": ["the learned potential PET-MAD, with D3's dispersion, relaxed 32 placings, and has a work of separation of 0.40 J/m² for this one", "RbErS₂ ends, before relaxing and in one cell of its face, in RbErS, S at 0.5 Å, RbErS at 3.1 Å", "Te ends, before relaxing and in one cell of its face, in Te, Te at 1.0 Å, Te at 2.1 Å", "Te is chiral, and the search may have laid it in either hand", "the potential has no spin, and was given Y in place of Er"], "other_endings": [], "bonding": "shortest distance across 2.84 Å (Te–S, the film's atom first); contacts within 1.17 times their covalent radii and 0.7 Å of both atoms' shortest: Te–S 0.9 per nm² at 2.84 Å, Te–Er 2.8 per nm² at 3.27–3.73 Å, Te–Rb 3.7 per nm² at 3.53–4.08 Å", "structure": {"cell_A": [[0.0, 8.9, 0.0], [-11.998, 0.0, 0.0], [0.0, 0.0, 56.0]], "symbols": "S Rb Er S S Rb Er S S Rb Er S S Rb Er S S Rb Er S S Rb Er S S Rb Er S S Rb Er S S Rb Er S S Rb Er S S Rb Er S S Rb Er S S Rb Er S S Rb Er S S Rb Er S S Rb Er S S Rb Er S S Rb Er S S Rb Er S S Rb Er S S Rb Er S Te Te Te Te Te Te Te Te Te Te Te Te Te Te Te Te Te Te Te Te Te Te Te Te Te Te Te Te Te Te Te Te Te Te Te Te Te Te Te Te Te Te Te Te Te Te Te Te Te Te Te Te Te Te Te Te Te Te Te Te Te Te Te Te Te Te Te Te Te Te Te Te", "substrate_atoms": 84, "positions_from_the_learned_potential_A": [[-6.0, 0.62, 6.74], [-3.99, 6.87, 6.69], [-4.0, 2.35, 7.18], [-6.0, 4.27, 7.17], [-8.0, 2.45, 9.83], [-6.0, 8.73, 9.92], [-6.0, 4.36, 9.93], [-4.0, 6.2, 10.14], [-6.0, 4.31, 12.72], [-4.0, 1.71, 12.95], [-4.0, 6.16, 12.95], [-6.0, 8.01, 13.18], [-8.0, 6.11, 15.68], [-6.0, 3.51, 15.91], [-6.0, 7.96, 15.91], [-4.0, 0.91, 16.14], [-6.0, 7.91, 18.64], [-4.0, 5.31, 18.87], [-4.0, 0.86, 18.87], [-6.0, 2.7, 19.1], [-8.0, 0.8, 21.66], [-6.0, 7.15, 21.81], [-6.0, 2.65, 21.9], [-3.99, 4.55, 22.04], [-6.0, 2.72, 24.63], [-8.02, 0.15, 25.22], [-8.03, 4.58, 24.74], [-6.04, 6.41, 24.84], [-2.0, 0.62, 6.74], [-11.99, 6.87, 6.69], [-0.0, 2.35, 7.18], [-2.0, 4.27, 7.17], [-4.0, 2.45, 9.83], [-2.0, 8.73, 9.92], [-2.0, 4.36, 9.93], [-0.0, 6.2, 10.14], [-2.0, 4.31, 12.72], [-0.0, 1.71, 12.95], [-0.0, 6.16, 12.95], [-2.0, 8.01, 13.18], [-4.0, 6.11, 15.68], [-2.0, 3.51, 15.91], [-2.0, 7.96, 15.91], [-0.0, 0.91, 16.14], [-2.0, 7.91, 18.64], [-0.0, 5.31, 18.87], [-0.0, 0.86, 18.87], [-2.0, 2.7, 19.1], [-4.0, 0.79, 21.66], [-2.01, 7.14, 21.92], [-2.0, 2.65, 21.89], [-0.01, 4.55, 22.01], [-1.99, 2.7, 24.64], [-3.94, 0.11, 25.2], [-3.99, 4.57, 24.73], [-2.01, 6.33, 25.12], [-10.0, 0.62, 6.74], [-7.99, 6.87, 6.69], [-8.0, 2.35, 7.18], [-10.0, 4.27, 7.17], [-12.0, 2.45, 9.83], [-10.0, 8.73, 9.92], [-10.0, 4.36, 9.93], [-8.0, 6.2, 10.14], [-10.0, 4.31, 12.72], [-8.0, 1.71, 12.95], [-8.0, 6.16, 12.95], [-10.0, 8.01, 13.18], [-12.0, 6.11, 15.68], [-10.0, 3.51, 15.91], [-10.0, 7.96, 15.91], [-8.0, 0.91, 16.14], [-10.0, 7.91, 18.64], [-8.0, 5.31, 18.87], [-8.0, 0.86, 18.87], [-10.0, 2.7, 19.1], [-12.0, 0.79, 21.65], [-9.97, 7.15, 21.86], [-9.99, 2.65, 21.88], [-8.0, 4.53, 22.03], [-10.0, 2.7, 24.62], [-0.01, 0.06, 24.98], [-11.98, 4.58, 24.71], [-9.96, 6.4, 24.96], [-9.74, 8.11, 49.31], [-7.71, 6.44, 48.41], [-5.72, 8.18, 47.3], [-9.65, 5.96, 45.42], [-7.64, 8.66, 44.42], [-5.63, 5.97, 43.39], [-9.63, 8.19, 41.58], [-7.64, 6.44, 40.56], [-5.63, 8.19, 39.54], [-9.63, 5.96, 37.72], [-7.64, 8.66, 36.71], [-5.63, 5.97, 35.68], [-9.63, 8.19, 33.87], [-7.64, 6.44, 32.85], [-5.64, 8.17, 31.86], [-9.66, 5.93, 29.46], [-7.57, 8.72, 28.9], [-5.36, 5.96, 27.59], [-3.74, 8.11, 49.31], [-1.71, 6.44, 48.41], [-11.72, 8.18, 47.3], [-3.65, 5.96, 45.42], [-1.64, 8.66, 44.42], [-11.63, 5.97, 43.39], [-3.63, 8.19, 41.58], [-1.64, 6.44, 40.56], [-11.63, 8.19, 39.54], [-3.63, 5.96, 37.72], [-1.64, 8.66, 36.71], [-11.63, 5.97, 35.68], [-3.63, 8.19, 33.87], [-1.64, 6.44, 32.85], [-11.62, 8.13, 31.84], [-3.68, 5.97, 29.94], [-1.64, 8.73, 28.91], [-11.87, 5.87, 27.67], [-9.74, 3.66, 49.31], [-7.71, 1.99, 48.41], [-5.72, 3.73, 47.3], [-9.65, 1.51, 45.42], [-7.64, 4.21, 44.42], [-5.63, 1.52, 43.39], [-9.63, 3.74, 41.58], [-7.64, 1.99, 40.56], [-5.63, 3.74, 39.54], [-9.63, 1.51, 37.72], [-7.64, 4.21, 36.71], [-5.63, 1.52, 35.68], [-9.63, 3.74, 33.87], [-7.64, 1.99, 32.85], [-5.64, 3.74, 31.83], [-9.52, 1.55, 30.04], [-7.59, 4.34, 28.32], [-5.5, 1.55, 28.12], [-3.74, 3.66, 49.31], [-1.71, 1.99, 48.41], [-11.72, 3.73, 47.3], [-3.65, 1.51, 45.42], [-1.64, 4.21, 44.42], [-11.63, 1.52, 43.39], [-3.63, 3.74, 41.58], [-1.64, 1.99, 40.56], [-11.63, 3.74, 39.54], [-3.63, 1.51, 37.72], [-1.64, 4.21, 36.71], [-11.63, 1.52, 35.68], [-3.63, 3.74, 33.87], [-1.64, 1.99, 32.85], [-11.61, 3.73, 31.81], [-3.56, 1.51, 30.16], [-1.76, 4.2, 28.93], [-11.58, 1.59, 28.12]], "relaxed_positions_A": [[-6.0, 0.62, 6.74], [-3.99, 6.87, 6.69], [-4.0, 2.35, 7.18], [-6.0, 4.27, 7.17], [-8.0, 2.45, 9.83], [-6.0, 8.73, 9.92], [-6.0, 4.36, 9.93], [-4.0, 6.2, 10.14], [-6.0, 4.31, 12.72], [-4.0, 1.71, 12.95], [-4.0, 6.16, 12.95], [-6.0, 8.01, 13.18], [-8.0, 6.11, 15.68], [-6.0, 3.51, 15.91], [-6.0, 7.96, 15.91], [-4.0, 0.91, 16.14], [-6.0, 7.91, 18.64], [-4.0, 5.31, 18.87], [-4.0, 0.86, 18.87], [-6.0, 2.7, 19.1], [-8.0, 0.81, 21.63], [-6.0, 7.15, 21.78], [-6.0, 2.63, 21.85], [-3.99, 4.51, 22.02], [-6.0, 2.71, 24.58], [-8.03, 0.13, 25.16], [-8.03, 4.53, 24.63], [-6.03, 6.35, 24.81], [-2.0, 0.62, 6.74], [-11.99, 6.87, 6.69], [0.0, 2.35, 7.18], [-2.0, 4.27, 7.17], [-4.0, 2.45, 9.83], [-2.0, 8.73, 9.92], [-2.0, 4.36, 9.93], [-0.0, 6.2, 10.14], [-2.0, 4.31, 12.72], [0.0, 1.71, 12.95], [0.0, 6.16, 12.95], [-2.0, 8.01, 13.18], [-4.0, 6.11, 15.68], [-2.0, 3.51, 15.91], [-2.0, 7.96, 15.91], [0.0, 0.91, 16.14], [-2.0, 7.91, 18.64], [0.0, 5.31, 18.87], [0.0, 0.86, 18.87], [-2.0, 2.7, 19.1], [-4.0, 0.81, 21.63], [-2.01, 7.15, 21.89], [-2.0, 2.63, 21.84], [-0.0, 4.51, 21.99], [-1.99, 2.69, 24.57], [-3.93, 0.1, 25.14], [-3.98, 4.52, 24.64], [-2.0, 6.26, 25.09], [-10.0, 0.62, 6.74], [-7.99, 6.87, 6.69], [-8.0, 2.35, 7.18], [-10.0, 4.27, 7.17], [-12.0, 2.45, 9.83], [-10.0, 8.73, 9.92], [-10.0, 4.36, 9.93], [-8.0, 6.2, 10.14], [-10.0, 4.31, 12.72], [-8.0, 1.71, 12.95], [-8.0, 6.16, 12.95], [-10.0, 8.01, 13.18], [-12.0, 6.11, 15.68], [-10.0, 3.51, 15.91], [-10.0, 7.96, 15.91], [-8.0, 0.91, 16.14], [-10.0, 7.91, 18.64], [-8.0, 5.31, 18.87], [-8.0, 0.86, 18.87], [-10.0, 2.7, 19.1], [-12.0, 0.81, 21.61], [-9.98, 7.14, 21.82], [-9.99, 2.63, 21.83], [-8.0, 4.5, 22.0], [-10.0, 2.69, 24.56], [-0.01, 0.04, 24.91], [-11.97, 4.54, 24.62], [-9.97, 6.33, 24.92], [-9.7, 8.12, 49.22], [-7.68, 6.45, 48.32], [-5.68, 8.19, 47.21], [-9.62, 5.97, 45.32], [-7.6, 8.67, 44.32], [-5.6, 5.98, 43.3], [-9.59, 8.19, 41.48], [-7.6, 6.44, 40.47], [-5.6, 8.2, 39.44], [-9.59, 5.97, 37.63], [-7.6, 8.67, 36.61], [-5.6, 5.98, 35.59], [-9.59, 8.19, 33.78], [-7.6, 6.44, 32.76], [-5.61, 8.2, 31.77], [-9.65, 5.93, 29.41], [-7.62, 8.68, 28.86], [-5.4, 5.93, 27.55], [-3.7, 8.12, 49.22], [-1.68, 6.45, 48.32], [-11.68, 8.19, 47.21], [-3.62, 5.97, 45.32], [-1.6, 8.67, 44.32], [-11.6, 5.98, 43.3], [-3.6, 8.19, 41.48], [-1.6, 6.44, 40.47], [-11.6, 8.2, 39.44], [-3.6, 5.97, 37.63], [-1.6, 8.67, 36.61], [-11.6, 5.98, 35.59], [-3.6, 8.19, 33.78], [-1.6, 6.44, 32.76], [-11.58, 8.15, 31.75], [-3.68, 6.01, 29.91], [-1.66, 8.68, 28.9], [-11.86, 5.86, 27.6], [-9.7, 3.67, 49.22], [-7.68, 2.0, 48.32], [-5.68, 3.74, 47.21], [-9.62, 1.52, 45.32], [-7.6, 4.22, 44.32], [-5.6, 1.53, 43.3], [-9.59, 3.74, 41.48], [-7.6, 1.99, 40.47], [-5.6, 3.75, 39.44], [-9.59, 1.52, 37.63], [-7.6, 4.22, 36.61], [-5.6, 1.53, 35.59], [-9.59, 3.74, 33.78], [-7.6, 1.99, 32.76], [-5.59, 3.76, 31.75], [-9.57, 1.55, 29.97], [-7.6, 4.3, 28.33], [-5.55, 1.54, 28.08], [-3.7, 3.67, 49.22], [-1.68, 2.0, 48.32], [-11.68, 3.74, 47.21], [-3.62, 1.52, 45.32], [-1.6, 4.22, 44.32], [-11.6, 1.53, 43.3], [-3.6, 3.74, 41.48], [-1.6, 1.99, 40.47], [-11.6, 3.75, 39.44], [-3.6, 1.52, 37.63], [-1.6, 4.22, 36.61], [-11.6, 1.53, 35.59], [-3.6, 3.74, 33.78], [-1.6, 1.99, 32.76], [-11.59, 3.76, 31.73], [-3.58, 1.51, 30.09], [-1.76, 4.23, 28.94], [-11.63, 1.58, 28.07]], "largest_force_eV_per_A": 0.055}, "run_times": ["structure search with the learned potential PET-MAD and D3 (156 atoms): 222 s on 16 vCPUs (AMD EPYC).", "r²SCAN+rVV10 potentials and edges of a bulk crystal in our DFT code, 2 runs (3 to 4 atoms): 4 to 11 s each on 16 vCPUs (AMD EPYC, Intel Xeon).", "HSE06 band edges of a bulk crystal in our DFT code (4 atoms): 19 s on 16 vCPUs (AMD EPYC).", "HSE06 band edges of a bulk crystal in our DFT code (3 atoms): 7 s on 16 vCPUs (AMD EPYC).", "r²SCAN+rVV10 relaxation of a slab in our DFT code, 3 runs (72 to 156 atoms): 102 to 938 s each on 16 vCPUs (AMD EPYC, Intel Xeon).", "r²SCAN+rVV10 single point of a slab in our DFT code, 3 runs (72 to 156 atoms): 59 to 500 s each on 16 vCPUs (AMD EPYC, Intel Xeon)."]}